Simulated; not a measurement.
{"reaction": "MoOF4 + SiF(OH)(OSiH3)2 → MoO(OSiF(OSiH3)2)F3 + HF", "site": "SiF(OH)(OSiH3)2 stands for a silanol beside a fluoride. The surface is silica.", "what": "Exchange. It breaks Mo–F and H–O, and makes Mo–O and H–F.", "about": "In area-selective deposition, unwanted growth often starts at a few sites or flaws of the surface that should stay bare. This is one first reaction at such a site, of a precursor, a fragment of one, an inhibitor, a co-reactant or a by-product. The second reactant is a small molecule that stands for one site of a surface, and its other groups only cap the bonds that would go on into the solid. It's free in the gas, so it lacks the solid's stiffness, crowding and neighbouring sites, and a cap that bends round and binds can set a value or a trend. Each molecule is taken as a monomer, though some dimerise, as many of Al's do. The entropies and rates are those of two free molecules, so they don't give a chance of sticking to a surface. The reaction was listed by rule, so the same pair may react faster in another way, and its molecules may never have been made. A complex may be held by a cap, and needn't be the lowest. Formulas show which atoms were joined at the start, and no multiple bonds.", "method": {"program": "PySCF 2.15.1, in Gaussian basis sets with density fitting. Elements beyond Kr have scalar-relativistic core potentials, and lighter ones no relativity.", "search": "The learned potential OrbMol-v2 searched each molecule's shapes, conformers and spins. It sought the path from random guesses with the bonds half made, and by drawing the free molecules together, and followed each saddle down on both sides. Isomers of one complex are taken to interconvert freely.", "structures": "The lowest few forms of each molecule and the lowest path's saddles were relaxed in ωB97X-D3(BJ), in def2-TZVP with def2-SVP on C and H. So were that path's intermediates, and the reactants' complex and the deepest one where the potential binds them by over 34 kJ/mol, in one whole spin. That functional also gave the harmonic vibrations (by finite differences), the dipoles, the Mayer bond orders and the Hirshfeld charges, whose free atoms are spherical, spin-restricted Hartree–Fock ones. A structure that is marked as repeated is ωB97X-V's instead, as are its vibrations.", "energies": "Single points on those structures in def2-TZVPD, with no counterpoise correction. ωB97M-V is the main method, and each molecule has the spin that is lowest in it. Open shells are unrestricted, and so is a singlet saddle, pair's complex or molecule with a partly filled d shell, where ωB97X-D3(BJ) finds that lower. Those states were tested for stability only in that functional, from which the others start. The d⁰ molecules of Cr, Ru and Os were tested too, unless a doubt says otherwise, but are taken as open shells only where all four functionals prefer that by 8 kJ/mol or more, since exact exchange favours it. Other singlet molecules are restricted and untested. r²SCAN has no exact exchange, and usually puts barriers too low. Spin–orbit coupling is left out, but for the levels of free O, OH and halogen atoms, which are from separate first-order PBE0 runs in our DFT code.", "thermal_terms": "Ideal gases at 1 bar, of rigid rotors with unscaled harmonic vibrations, each in one conformer. The entropy of modes under about 100 cm⁻¹ is damped by Grimme's formula. All the methods share these terms.", "rates": "Transition-state theory from the free reactants over each saddle, with Eckart's tunnelling. That is in series with their meeting, as hard spheres 5 Å across, and with the products' parting, by detailed balance with such a meeting (or for a single product, with its falling apart at kT/h). They're forward rates, in the limit of high pressure, with any complex in a steady state. An error of 10 kJ/mol changes one eightfold at 300 °C. The shared entropies' error can be tenfold too, and isn't in the spread."}, "known_errors": ["Against measurements on small molecules, ωB97M-V missed three of our five marks. Its reaction enthalpies are off by 7 kJ/mol on average (8%) in 27 cases with no transition metal, which passed, and by 20 (24%) in 14 with one, which missed. Its 16 rates of abstraction are off threefold on average, which passed. Its 12 other rates are off twentyfold, and their changes between like cases by 106%, which missed. The worst are its only two of transition metals: Ti(NMe2)4 with NH3 is ten million times too slow, for no known reason, and Fe(CO)4 with H2, which changes spin, 20,000 times too fast. Its 20 activation energies are off by 7 kJ/mol (42%), which missed. In that order CCSD(T), which lacks that Ti case, is off by 6%, 16%, elevenfold, eightfold and 21%. Four more cases have no calculated rate. Nearly all the rates are of silanes and germanes, and none is of Mo, W, Ru, Rh or Ir, nor of an exchange between centres, a silylation, an addition to an oxo or a transfer of O.", "In 47 random cases with a rate, most of them small, a separate search from other random starts gave one over ten times higher in 1 (2%), by 300,000 times, and over ten times lower in 2.", "DFT refines only the potential's lowest saddle for a stage, unless that fails. ", "No site's model was checked against a measurement on a surface. So a small difference between two sites may be chance."], "molecules": {"MoOF4": {"spin": "singlet", "reacting_bonds": ["Mo–F 1.84 Å, order 0.90"], "charges_e": ["Mo +1.13"], "dipole_D": 0.24, "symmetry_number": 4}, "SiF(OH)(OSiH3)2": {"spin": "singlet", "reacting_bonds": ["H–O 0.96 Å, order 0.93"], "dipole_D": 1.27, "symmetry_number": 1}, "MoO(OSiF(OSiH3)2)F3": {"spin": "singlet", "reacting_bonds": ["Mo–O 1.85 Å, order 0.95"], "charges_e": ["Mo +1.07"], "dipole_D": 1.48, "symmetry_number": 1}, "HF": {"spin": "singlet", "reacting_bonds": ["H–F 0.93 Å, order 0.97"], "dipole_D": 1.9, "symmetry_number": 1}}, "reaction_enthalpy_at_298_K_kJ_mol": {"ωB97M-V": -3.3, "PW6B95-D3(BJ)": -13.4, "PBE0-D3(BJ)": -5.1, "r²SCAN-D4": 1.5, "range": "14.9 kJ/mol, of values near zero", "signs": "too near zero to tell"}, "of_which_zero_point_kJ_mol": -1.5, "reaction_entropy_at_298_K_J_mol_K": -65.5, "ωB97M-V_reaction_free_energy_at_1_bar_kJ_mol": {"100 °C": 21.0, "200 °C": 27.0, "300 °C": 32.8, "400 °C": 38.5}, "paths": [{"whole_spin": "singlet", "tries": 224, "path": "The lowest found. A lower one may exist.", "stages": [{"repeated": "So it was repeated in ωB97X-V, which gave any structure and vibrations here. ", "saddle_between": "the reactants' complex and the products' complex, by descents on the potential, whose saddle is like this one", "imaginary_mode_cm-1": "694i", "enthalpy_over_the_free_reactants_at_298_K_kJ_mol": {"ωB97M-V": 12.1, "PW6B95-D3(BJ)": 11.1, "PBE0-D3(BJ)": 11.0, "r²SCAN-D4": 7.1, "range": "5.0 kJ/mol, 48% of their mean size", "signs": "agree"}, "of_which_zero_point_kJ_mol": -4.1, "entropy_at_298_K_J_mol_K": -197.2, "parting": ["Mo–F 2.17 Å, order 0.44", "H–O 1.17 Å, order 0.49"], "forming": ["Mo–O 2.06 Å, order 0.60", "H–F 1.20 Å, order 0.43"], "charge_on_the_first_reactants_atoms_e": 0.0, "structure_Å": "Mo 0.00 0.00 0.00; F 0.93 -1.43 0.65; F -1.66 -1.22 0.67; F -1.39 1.10 -0.53; F 0.16 0.93 1.55; O 1.15 0.61 -0.99; O -0.80 -1.30 -1.39; H -1.48 -1.55 -0.47; Si -1.44 -1.03 -2.90; F -1.29 -2.38 -3.70; O -0.56 0.11 -3.60; Si -0.44 1.66 -4.17; H 0.10 2.53 -3.10; H 0.48 1.64 -5.33; H -1.79 2.13 -4.59; O -2.99 -0.67 -2.76; Si -4.20 0.27 -2.14; H -5.44 -0.09 -2.86; H -3.88 1.70 -2.37; H -4.34 -0.01 -0.69"}], "lowest_complexes_found": [{"what": "the reactants' complex", "enthalpy_over_the_free_reactants_at_298_K_kJ_mol": {"ωB97M-V": -71.7, "PW6B95-D3(BJ)": -72.5, "PBE0-D3(BJ)": -64.3, "r²SCAN-D4": -68.3, "range": "8.2 kJ/mol, 12% of their mean size", "signs": "agree"}, "entropy_at_298_K_J_mol_K": -186.2, "parting": ["Mo–F 1.85 Å, order 0.90", "H–O 0.96 Å, order 0.91"], "forming": ["Mo–O 2.37 Å, order 0.23", "H–F 2.58 Å, order 0.00"], "charge_on_the_first_reactants_atoms_e": -0.06}]}], "rates": {"°C": [100, 200, 300, 400], "log10_rate_constant_cm3_per_molecule_and_s": {"ωB97M-V": [-18.3, -17.9, -17.6, -17.4], "PW6B95-D3(BJ)": [-18.2, -17.8, -17.5, -17.3], "PBE0-D3(BJ)": [-18.2, -17.8, -17.5, -17.3], "r²SCAN-D4": [-17.6, -17.4, -17.2, -17.0], "range": [0.7, 0.5, 0.4, 0.4]}, "ωB97M-V_log10_chance_per_collision": [-8.7, -8.4, -8.1, -7.9], "ωB97M-V_limited_at_300_°C_by": "a saddle", "ωB97M-V_tunnelling_factor_at_the_highest_saddle": [1.4, 1.2, 1.2, 1.1]}, "doubts": ["Some of these results are doubtful; see the notes after them."], "notes_on_the_results": {"doubts": ["In the product the new group has bent back and binds the metal again (Mo–H 2.51 Å, order 0.13), which lowers its enthalpy and entropy. A surface may not allow that, unless it's by a neighbouring group of the site itself."]}, "run_times": ["search over shapes, conformers and spins, with the learned potential OrbMol-v2, 4 runs (2 to 18 atoms): 12 to 97 s each on 4 vCPUs (AMD EPYC, Intel Xeon).", "ωB97X-D3(BJ) relaxations and vibrations, and single points in four functionals, in PySCF, 2 runs (6 to 14 atoms): 175 to 922 s each on 8 vCPUs (AMD EPYC).", "ωB97X-D3(BJ) relaxations and vibrations, and single points in four functionals, in PySCF (18 atoms): 2,120 s on 32 vCPUs (AMD EPYC).", "ωB97X-D3(BJ) relaxations and vibrations, and single points in four functionals, in PySCF (2 atoms): 10 s on 4 vCPUs (AMD EPYC).", "search for a reaction's path, with the learned potential OrbMol-v2, 2 runs (20 atoms): 688 to 876 s each on 16 vCPUs (AMD EPYC).", "ωB97X-D3(BJ) saddle search and vibrations, and single points in four functionals, in PySCF (20 atoms): 1,851 s on 32 vCPUs (AMD EPYC).", "ωB97X-V saddle search and vibrations, and single points in four functionals, in PySCF (20 atoms): 3,039 s on 32 vCPUs (AMD EPYC).", "ωB97X-D3(BJ) relaxation of a complex, its vibrations, and single points in four functionals, in PySCF (20 atoms): 2,741 s on 32 vCPUs (AMD EPYC)."]}